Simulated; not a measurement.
{"material": "I4/mcm Fe₂B(001) on Fm-3m RbI(100)", "family": "metals on semiconductors and insulators", "design": {"substrate": "RbI", "film": "Fe2B", "fit": 1}, "method": "One abrupt interface between two stoichiometric slabs in vacuum, at 0 K, with the film strained to the substrate. Indices are on the axes of each space group's standard setting. Each crystal was relaxed beforehand in r²SCAN+rVV10 in VASP. The learned potential PET-MAD ranked its faces and endings, and with D3 chose the arrangement, and but for magnetic metals and some other magnets set the film's thinning and inner displacements and each slab's far face, which DFT holds as they are. r²SCAN+rVV10 in our DFT code (PAW, 480 eV, dipole correction) relaxed up to 6 Å on each side of the interface, and the same atoms of each slab alone, for up to three pairs of endings. The values are those of the pair with the highest work of separation less the cost of its two cuts, which is the potential's less what the bare slabs gain in DFT. Band edges are those of the unstrained bulk crystals in HSE06, plus any spin–orbit shift from r²SCAN in VASP, lined up by the atoms' potentials in each slab's middle, and followed to the interface along any field there.", "check_against_measurements": {"summary": "The barriers were compared with published measurements on 249 pairs, whatever face was measured and with a pair's two barriers related by its measured gap, and were 0.45 eV off for electrons and 0.53 for holes (root mean square), with the largest misses on wide gaps. Their differences between two substrates under one metal beat predicting none, though for electrons only narrowly without the gaps of over 5 eV, but those between two metals on one substrate didn't: they were 0.44 eV off against 0.38, though 70% of those measured at 0.2 eV or more had the right sign. The works were compared with those of 62 pairs, mostly from liquid drops on ceramics or glass and then raised by 28% (the median by which the solid metals' calculated surface energies exceed their liquids' measured surface tensions), and were 0.76 J/m² too high on average, most of all on nitrides, SiC and diamond, and their differences were worse than predicting none (1.04 against 0.54 J/m²). The dipole is unchecked. Where two metals' barriers were calculated to differ by 0.65 eV or more, the measured difference was typically a third of that, so a ranking of metals is the calculation's, and may not hold in real contacts. The 25 electron barriers that were calculated at 0.6 eV or less, with 1.5 eV or more for holes, were 0.5 eV too low on average. About a fifth of the library was added after this comparison: most of its magnets, ordered alloys and semimetals, every crystal of over 24 atoms, and those with Pr, Nd or a noble gas. Eleven electron barriers with those metals, seven of them Cr's, were then 0.77 eV off, or 0.43 without Cr on BN, which was 2.2 eV too low. Three more were stopped unfinished.", "properties": {"electron barrier": {"bar": "missed, with an error in a change of substrate of 0.63 eV, against a bar of 0.40 and 1.31 for predicting no change", "least_change_taken_as_resolved": "0.65 eV"}, "hole barrier": {"bar": "missed, with an error in a change of substrate of 0.80 eV, against a bar of 0.40 and 1.71 for predicting no change", "least_change_taken_as_resolved": "0.8 eV"}}, "failed": {"a barrier's change between two metals on one substrate": "an error of 0.44 eV, against a bar of 0.40 and 0.38 for predicting no change", "work of separation": "an error in a change of 1.04 J/m², against a bar of 0.45 and 0.54 for predicting no change"}}, "known_limit": "Against measurements of liquid metals on crystals with a gap, this method's works of separation did worse than predicting no change. They are those of ideal, clean faces, and can be many times the measured ones, above all on diamond, SiC and nitrides. Our DFT code often warns that a k-mesh, which is shifted off Γ, lacks the crystal's symmetry. For 107 bulk crystals with that warning, the HSE06 gaps were within 0.1 eV of VASP's. Its effect on the slabs is untested.", "warnings": ["Nothing tests how far the two crystals would react in time, or whether this interface could be grown. Other faces, endings or oxygen contents can give very different values."], "substrate": {"formula": "RbI", "space_group": "Fm-3m", "lattice_lengths_A": [7.315, 7.315, 7.315], "face": "(100)", "cells_in_the_ending": 1, "outer_planes_before_relaxing": "RbI, RbI at 3.7 Å", "on_the_relaxed_bare_face": "each element's outermost atom lies at a depth of 0.0 Å for I and 0.1 Å for Rb", "hse06_gap_eV": 4.61, "r2scan_rvv10_gap_without_spin_orbit_coupling_eV": 4.42, "spin_orbit_coupling_included": true, "bare_ionisation_energy_eV": 5.88, "bare_electron_affinity_eV": 1.28}, "film": {"formula": "Fe2B", "space_group": "I4/mcm", "lattice_lengths_A": [5.081, 5.081, 4.226], "face": "(001)", "cells_in_the_ending": 1, "outer_planes_before_relaxing": "B₂, Fe₄ at 1.1 Å, B₂ at 2.1 Å", "on_the_relaxed_bare_face": "each element's outermost atom lies at a depth of 0.0 Å for B and 0.6 Å for Fe", "note": "The lattice lengths are the unstrained crystal's, and the bare levels the strained film's.", "bare_work_function_eV": 5.51}, "fit": "1 cell of Fe₂B(001) on 1 of RbI(100), with [100] along [011], in 26.8 Å² and 46 atoms; the film is strained by +1.8% and +1.8% in the plane and −2.0% along its normal", "values": {"electron_barrier_eV": 3.53, "hole_barrier_eV": 1.08, "work_of_separation_J_per_m2": 0.31, "shortest_distance_across_A": 3.95, "interface_dipole_eV": 0.7}, "standard_errors": {}, "definitions": {"electron_barrier_eV": "The substrate's conduction edge less the Fermi level.", "hole_barrier_eV": "The Fermi level less the substrate's valence edge.", "work_of_separation_J_per_m2": "The energy to part the interface into two relaxed slabs, with the film still strained.", "shortest_distance_across_A": "The shortest distance between an atom of the substrate and one of the film.", "interface_dipole_eV": "How far joining raises the film's levels against the substrate's, from where a common vacuum level puts them."}, "search": ["the learned potential PET-MAD, with D3's dispersion, relaxed 30 placings of 3 pairs of endings, and has a work of separation of 0.44 J/m² for this one", "RbI ends, before relaxing and in one cell of its face, in RbI, RbI at 3.7 Å", "Fe₂B ends, before relaxing and in one cell of its face, in B₂, Fe₄ at 1.1 Å, B₂ at 2.1 Å", "the potential has no spin, and was given Cr in place of Fe", "in the search, ferromagnetic Fe₂B kept its bulk's structure throughout"], "other_endings": ["in the same DFT with Fe₂B ending in B, Fe₄ at 1.1 Å, B₂ at 2.1 Å (the cut goes through a plane of B₂, and leaves it partly filled, with B), which ranks 0.27 J/m² behind: electron barrier 2.18 eV, hole barrier 2.43 eV, dipole +1.80 eV and work of separation 0.42 J/m², with a bare work function of 5.26 eV for Fe₂B and B–Rb nearest across (its joined cell's furthest atom, of I, moved 0.39 Å)", "in the same DFT with Fe₂B ending in Fe₄, B₂ at 1.1 Å, Fe₄ at 2.1 Å, which ranks 0.59 J/m² behind: electron barrier 1.31 eV, hole barrier 3.29 eV, dipole +2.07 eV and work of separation 0.47 J/m², with a bare work function of 4.66 eV for Fe₂B and Fe–I nearest across (its joined cell's furthest atom, of I, moved 0.26 Å)"], "bonding": "shortest distance across 3.95 Å (Fe–Rb, the film's atom first); contacts within 1.17 times their covalent radii and 0.7 Å of both atoms' shortest: Fe–Rb 7.5 per nm² at 3.95–3.96 Å", "structure": {"cell_A": [[5.173, 0.0, 0.0], [0.0, 5.173, 0.0], [0.0, 0.0, 43.2]], "symbols": "Rb I Rb I Rb I Rb I Rb I Fe Fe Fe Fe B B Fe Fe Fe Fe B B Fe Fe Fe Fe B B Fe Fe Fe Fe B B Fe Fe Fe Fe B B Fe Fe Fe Fe B B", "substrate_atoms": 10, "positions_from_the_learned_potential_A": [[0.0, 0.0, 7.1], [2.59, 2.59, 7.07], [2.6, 2.6, 10.74], [5.17, 0.0, 10.74], [0.0, 0.0, 14.4], [2.59, 2.59, 14.4], [2.58, 2.54, 18.1], [5.16, 5.13, 18.05], [0.01, 5.12, 22.06], [2.6, 2.55, 21.61], [0.88, 0.8, 36.13], [4.33, 4.25, 36.13], [1.74, 3.39, 36.13], [3.47, 1.66, 36.13], [0.02, 2.52, 35.09], [2.6, 5.11, 35.09], [3.47, 3.39, 34.05], [1.74, 1.66, 34.05], [4.33, 0.8, 34.05], [0.88, 4.25, 34.05], [2.6, 5.11, 33.02], [0.02, 2.52, 33.02], [0.88, 0.8, 31.98], [4.33, 4.25, 31.98], [1.74, 3.39, 31.98], [3.47, 1.66, 31.98], [0.02, 2.52, 30.95], [2.6, 5.11, 30.95], [3.47, 3.39, 29.91], [1.74, 1.66, 29.91], [4.33, 0.8, 29.91], [0.88, 4.25, 29.91], [2.6, 5.11, 28.88], [0.02, 2.52, 28.88], [0.88, 0.8, 27.84], [4.33, 4.25, 27.84], [1.74, 3.39, 27.84], [3.47, 1.66, 27.84], [0.02, 2.52, 26.81], [2.6, 5.11, 26.81], [3.47, 3.39, 25.77], [1.74, 1.66, 25.77], [4.33, 0.8, 25.77], [0.88, 4.25, 25.77], [2.6, 5.11, 24.74], [0.02, 2.52, 24.74]], "relaxed_positions_A": [[0.0, 0.0, 7.1], [2.59, 2.59, 7.07], [2.6, 2.6, 10.74], [5.17, 0.0, 10.74], [0.0, 0.0, 14.4], [2.59, 2.59, 14.4], [2.58, 2.55, 18.11], [5.17, 5.14, 18.16], [0.01, 5.13, 21.91], [2.6, 2.54, 21.83], [0.88, 0.8, 36.06], [4.32, 4.25, 36.06], [1.74, 3.39, 36.06], [3.47, 1.66, 36.06], [0.02, 2.52, 35.03], [2.6, 5.11, 35.03], [3.47, 3.39, 33.99], [1.74, 1.66, 33.99], [4.32, 0.8, 33.99], [0.88, 4.25, 33.99], [2.6, 5.11, 32.96], [0.02, 2.52, 32.96], [0.88, 0.8, 31.92], [4.32, 4.25, 31.92], [1.74, 3.39, 31.92], [3.47, 1.66, 31.92], [0.02, 2.52, 30.89], [2.6, 5.11, 30.89], [3.47, 3.39, 29.85], [1.74, 1.66, 29.85], [4.32, 0.8, 29.85], [0.88, 4.25, 29.85], [2.6, 5.11, 28.8], [0.02, 2.52, 28.8], [0.88, 0.8, 27.77], [4.33, 4.25, 27.77], [1.74, 3.38, 27.77], [3.46, 1.66, 27.77], [0.02, 2.52, 26.82], [2.6, 5.11, 26.82], [3.48, 3.4, 25.63], [1.72, 1.65, 25.63], [4.31, 0.81, 25.66], [0.89, 4.23, 25.66], [2.6, 5.11, 25.0], [0.02, 2.52, 25.0]], "largest_force_eV_per_A": 0.028}, "run_times": ["structure search with the learned potential PET-MAD and D3 (46 atoms): 81 s on 16 vCPUs (AMD EPYC).", "r²SCAN+rVV10 potentials and edges of a bulk crystal in our DFT code (2 atoms): 3 s on 16 vCPUs (AMD EPYC).", "HSE06 band edges of a bulk crystal in our DFT code (2 atoms): 5 s on 16 vCPUs (AMD EPYC).", "r²SCAN+rVV10 relaxation of a slab in our DFT code, 7 runs (10 to 46 atoms): 16 to 1,047 s each on 16 vCPUs (Intel Xeon).", "r²SCAN+rVV10 single point of a slab in our DFT code, 7 runs (10 to 46 atoms): 5 to 230 s each on 16 vCPUs (AMD EPYC, Intel Xeon)."]}